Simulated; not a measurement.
{"formula": "Ca2MoN3", "space_group": "P-1", "property": "band gap", "method": {"name": "HSE06, without phonons or spin–orbit coupling, but for the values that name the coupling", "program": "dft", "known_error": "In our tests on 150 semiconductors to which it gave 1 to 4 eV, HSE06 missed the measured gap by 0.3 eV on average, and was up to about 1 eV too narrow in ionic ones."}, "notes": ["HSE06's band edges were sought on its k-mesh, at points where the ground state's bands lie at or near their edges, and where its own levels pointed to a narrower gap. So a place that symmetry doesn't fix is usually taken from those bands, and is only rough.", "Coordinates of k are in the reciprocal axes of the conventional cell."], "caution": "The crystal's structure or ground state is in some doubt; see the notes after the results.", "structure": {"cell": {"a": 5.768, "b": 5.921, "c": 6.493, "alpha": 72.14, "beta": 67.89, "gamma": 63.08}, "sites": [["Ca", "2i", 0.0857, 0.1948, 0.1894], ["Ca", "2i", 0.3467, 0.5578, 0.2895], ["Mo", "2i", 0.3452, 0.0625, 0.6983], ["N", "2i", 0.0759, 0.3751, 0.7604], ["N", "2i", 0.3121, 0.8823, 0.4941], ["N", "2i", 0.4267, 0.8179, 0.9359]], "relaxed_in": "r²SCAN", "starting_structure": "a guess, made by putting other elements into another crystal's structure, and relaxing or resizing it with learned potentials"}, "values": {"band_gap_eV": 1.86, "gap_type": "indirect", "valence_top_at": "zone-boundary point k = (0, 0.5, 0.5)", "conduction_bottom_at": "near k = (0.09, −0.28, 0.22)", "least_direct_gap_eV": 1.96, "least_direct_gap_at": "near k = (0.04, −0.31, 0.24)", "band_gap_with_spin_orbit_eV": 1.86}, "ground_state": {"method": "r²SCAN", "program": "dft", "energy_above_hull_meV_per_atom": 68, "band_gap_eV": 1.17, "magnetic_order": "none"}, "notes_on_the_results": {"notes": ["Spin–orbit coupling doesn't change the gap in r²SCAN on this structure, and so is taken not to change HSE06's.", "The remaining notes are on the crystal's structure and ground state.", "Learned potentials relaxed some other structures of this formula and put them higher, and DFT didn't calculate them, so one may still be lower."]}, "run_times": {"this_property": ["HSE06 single point with band energies (12 atoms, 100 k-points, bands at 8 k-points): 23 s on 16 vCPUs (AMD EPYC).", "r²SCAN+SOC single point with band energies (12 atoms, 60 k-points, with a search for the band edges over many further k-points): 18 s on 16 vCPUs (AMD EPYC).", "Together these used 11 vCPU-minutes.", "Of these, the runs added for a study of the band edges with spin–orbit coupling (methods run: r²SCAN+SOC) used 4.8 vCPU-minutes.", "A calculation may also rest on runs that weren't added for it."]}}